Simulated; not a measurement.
{"series": "A film of a monoclinic (P2₁/c) fluorite-type crystal (001), 8 cation planes thick, at the polar bulk's lattice, between Ir(110) electrodes", "what_changes": "the film", "about": "These values are gathered from the members' own records, and the series may have further members that aren't given here. A pair of members is compared in the methods that have both. The methods disagree on it if two put it in opposite orders, each by more than any stated margin, and it's otherwise too close to tell if one is within that margin. Signs are counted likewise. A percentage is null where the mean size is within the margin. Agreement between methods doesn't show that they're right.", "quantities": [{"quantity": "the mean of the two faces' electron barriers, with HSE06's band edges, in eV", "methods_and_checks": ["Each is a shorted, periodic stack at 0 K, relaxed in r²SCAN+rVV10 in VASP from one domain, with interfaces that the learned potential PET-MAD proposed. The other methods are single points on that structure. The electrodes are strained onto the film, by amounts and in cells that can differ between members. An alloy is one ordered arrangement. A stack with an electrode of pure Fe, Co or Ni has collinear spin, and any other has no spin, even if it's magnetic. A barrier is the distance from the Fermi level to the film's band edge, extrapolated to its outermost cations along the straight line of the electrostatic potential at its middle's atoms, whose slope is the field. In a polar (001) fluorite that line is fitted with a tail from each face, which falls to 31% a plane, so its field is the one that the middle would have without the faces' distortions. The values with HSE06's edges are r²SCAN+rVV10's, moved by HSE06's shift of the edge in the film's bulk, so for one bulk their changes are r²SCAN+rVV10's own. These ideal interfaces miss our marks against measured ones, which are rough, oxidised and full of defects. Our 52 barriers with HSE06's edges are a mean of 0.6 eV (28%) off, counting three that we couldn't calculate as wholly wrong, and their changes between electrodes 0.47 eV (94%), with 71% of signs right. In GaN the Fermi level always came out too near the valence band, by up to 1.2 eV. In our own tests, HSE06 in the whole stack differed from its edges alone by a mean of 0.15 eV, and by up to 0.7 (25%). An electrode twice as thick moved two stacks' barriers by up to 0.07 eV (3%), and Quantum ESPRESSO matched VASP's PBEsol barriers to a mean of 0.01 eV (under 1%). Faces of nearly the same energy can have very different barriers, and the search can miss a lower one. Between HfO₂, Hf₀.₅Zr₀.₅O₂ and ZrO₂ on one electrode, beyond the usual shift between those films, 30% of the barriers differed by over 0.25 eV (14% of their mean), and the worst by 2.5 eV, which can reverse the change on switching. So such a difference may come from the face that was found, and not from the film or electrode."], "members": [{"member": "HfO₂", "note": "Its cell has 79 Å², with an electrode strained by up to 4%.", "HSE06's edges on r²SCAN+rVV10's line-up": 2.54}, {"member": "Hf₀.₅Zr₀.₅O₂", "note": "Its cell has 79 Å², with an electrode strained by up to 4%.", "HSE06's edges on r²SCAN+rVV10's line-up": 2.47}, {"member": "ZrO₂", "note": "Its cell has 80 Å², with an electrode strained by up to 3%.", "HSE06's edges on r²SCAN+rVV10's line-up": 1.8}]}, {"quantity": "the mean of the two faces' electron barriers, in eV", "methods_and_checks": ["Each is a shorted, periodic stack at 0 K, relaxed in r²SCAN+rVV10 in VASP from one domain, with interfaces that the learned potential PET-MAD proposed. The other methods are single points on that structure. The electrodes are strained onto the film, by amounts and in cells that can differ between members. An alloy is one ordered arrangement. A stack with an electrode of pure Fe, Co or Ni has collinear spin, and any other has no spin, even if it's magnetic. A barrier is the distance from the Fermi level to the film's band edge, extrapolated to its outermost cations along the straight line of the electrostatic potential at its middle's atoms, whose slope is the field. In a polar (001) fluorite that line is fitted with a tail from each face, which falls to 31% a plane, so its field is the one that the middle would have without the faces' distortions. These ideal interfaces miss our marks against measured ones, which are rough, oxidised and full of defects. Our 52 barriers with HSE06's edges are a mean of 0.6 eV (28%) off, counting three that we couldn't calculate as wholly wrong, and their changes between electrodes 0.47 eV (94%), with 71% of signs right. In GaN the Fermi level always came out too near the valence band, by up to 1.2 eV. In our own tests, HSE06 in the whole stack differed from its edges alone by a mean of 0.15 eV, and by up to 0.7 (25%). An electrode twice as thick moved two stacks' barriers by up to 0.07 eV (3%), and Quantum ESPRESSO matched VASP's PBEsol barriers to a mean of 0.01 eV (under 1%). Faces of nearly the same energy can have very different barriers, and the search can miss a lower one. Between HfO₂, Hf₀.₅Zr₀.₅O₂ and ZrO₂ on one electrode, beyond the usual shift between those films, 30% of the barriers differed by over 0.25 eV (14% of their mean), and the worst by 2.5 eV, which can reverse the change on switching. So such a difference may come from the face that was found, and not from the film or electrode."], "members": [{"member": "HfO₂", "note": "Its cell has 79 Å², with an electrode strained by up to 4%.", "r²SCAN+rVV10": 2.14, "PBEsol": 1.8, "LDA": 1.75, "RPBE": 1.95, "TASK": 2.66}, {"member": "Hf₀.₅Zr₀.₅O₂", "note": "Its cell has 79 Å², with an electrode strained by up to 4%.", "r²SCAN+rVV10": 2.08, "PBEsol": 1.77, "LDA": 1.71, "RPBE": 1.87, "TASK": 2.54}, {"member": "ZrO₂", "note": "Its cell has 80 Å², with an electrode strained by up to 3%.", "r²SCAN+rVV10": 1.41, "PBEsol": 1.17, "LDA": 1.12, "RPBE": 1.24, "TASK": 1.79}], "agreement": {"margin": 0.05, "all methods": {"on_each_member's_sign": {"agree": 3, "disagree": 0}, "on_each_pair's_order": {"agree": 2, "disagree": 0, "too_close_to_tell": 1}}, "PBEsol against r²SCAN+rVV10": {"on_each_member's_sign": {"agree": 3, "disagree": 0}, "on_each_pair's_order": {"agree": 2, "disagree": 0, "too_close_to_tell": 1}, "mean_difference": -0.297, "mean_absolute_difference_as_percent_of_the_mean_size": 15.8, "mean_absolute_difference_in_changes_between_members_as_percent_of_their_mean_size": 13.7}, "LDA against r²SCAN+rVV10": {"on_each_member's_sign": {"agree": 3, "disagree": 0}, "on_each_pair's_order": {"agree": 2, "disagree": 0, "too_close_to_tell": 1}, "mean_difference": -0.35, "mean_absolute_difference_as_percent_of_the_mean_size": 18.7, "mean_absolute_difference_in_changes_between_members_as_percent_of_their_mean_size": 13.7}, "RPBE against r²SCAN+rVV10": {"on_each_member's_sign": {"agree": 3, "disagree": 0}, "on_each_pair's_order": {"agree": 3, "disagree": 0}, "mean_difference": -0.19, "mean_absolute_difference_as_percent_of_the_mean_size": 10.1, "mean_absolute_difference_in_changes_between_members_as_percent_of_their_mean_size": 5.5}, "TASK against r²SCAN+rVV10": {"on_each_member's_sign": {"agree": 3, "disagree": 0}, "on_each_pair's_order": {"agree": 3, "disagree": 0}, "mean_difference": 0.453, "mean_absolute_difference_as_percent_of_the_mean_size": 24.2, "mean_absolute_difference_in_changes_between_members_as_percent_of_their_mean_size": 19.2}}}, {"quantity": "the energy over the polar capacitor's, in meV per formula unit", "methods_and_checks": ["Each is a shorted, periodic stack at 0 K, relaxed in r²SCAN+rVV10 in VASP from one domain, with interfaces that the learned potential PET-MAD proposed. The other methods are single points on that structure. The electrodes are strained onto the film, by amounts and in cells that can differ between members. An alloy is one ordered arrangement. A stack with an electrode of pure Fe, Co or Ni has collinear spin, and any other has no spin, even if it's magnetic. These energies have no measured values to be checked against. Faces of nearly the same energy can have very different barriers, and the search can miss a lower one. Between HfO₂, Hf₀.₅Zr₀.₅O₂ and ZrO₂ on one electrode, beyond the usual shift between those films, 30% of the barriers differed by over 0.25 eV (14% of their mean), and the worst by 2.5 eV, which can reverse the change on switching. So such a difference may come from the face that was found, and not from the film or electrode."], "members": [{"member": "HfO₂", "note": "Its cell has 79 Å², with an electrode strained by up to 4%.", "r²SCAN+rVV10": -31.99, "PBEsol": -43.9, "LDA": -31.42, "RPBE": -87.78}, {"member": "Hf₀.₅Zr₀.₅O₂", "note": "Its cell has 79 Å², with an electrode strained by up to 4%.", "r²SCAN+rVV10": -18.4, "PBEsol": -32.66, "LDA": -21.06, "RPBE": -70.52}, {"member": "ZrO₂", "note": "Its cell has 80 Å², with an electrode strained by up to 3%.", "r²SCAN+rVV10": -24.35, "PBEsol": -42.62, "LDA": -25.47, "RPBE": -99.47}], "agreement": {"margin": 3.0, "all methods": {"on_each_member's_sign": {"agree": 3, "disagree": 0}, "on_each_pair's_order": {"agree": 2, "disagree": 1}}, "PBEsol against r²SCAN+rVV10": {"on_each_member's_sign": {"agree": 3, "disagree": 0}, "on_each_pair's_order": {"agree": 2, "disagree": 0, "too_close_to_tell": 1}, "mean_difference": -14.8, "mean_absolute_difference_as_percent_of_the_mean_size": 59.5, "mean_absolute_difference_in_changes_between_members_as_percent_of_their_mean_size": 46.8}, "LDA against r²SCAN+rVV10": {"on_each_member's_sign": {"agree": 3, "disagree": 0}, "on_each_pair's_order": {"agree": 3, "disagree": 0}, "mean_difference": -1.07, "mean_absolute_difference_as_percent_of_the_mean_size": 5.8, "mean_absolute_difference_in_changes_between_members_as_percent_of_their_mean_size": 23.8}, "RPBE against r²SCAN+rVV10": {"on_each_member's_sign": {"agree": 3, "disagree": 0}, "on_each_pair's_order": {"agree": 2, "disagree": 1}, "mean_difference": -61.0, "mean_absolute_difference_as_percent_of_the_mean_size": 244.9, "mean_absolute_difference_in_changes_between_members_as_percent_of_their_mean_size": 169.2}}}]}